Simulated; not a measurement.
{"series": "Thermal ALD on Co(0001) from Co(CO)3(NO)", "what_changes": "the co-reactant", "about": "These values are gathered from the members' own records, and the series may have further members that aren't given here. A pair of members is compared in the methods that have both. The methods disagree on it if two put it in opposite orders, each by more than any stated margin, and it's otherwise too close to tell if one is within that margin. Signs are counted likewise. A percentage is null where the mean size is within the margin. Agreement between methods doesn't show that they're right.", "quantities": [{"quantity": "the lowest temperature at which the film grows, limited or not, in K", "methods_and_checks": ["Our own mean-field simulations of thermal ALD on one face of the film, every 25 °C from 50 to 650 °C, with rate constants from plane-wave DFT: rev-vdW-DF2's structures and vibrations, and each functional's single points. Doses are 10 Pa of the precursor for 2 s and 100 Pa of each co-reactant for 10 s. optB88-vdW is close kin to rev-vdW-DF2, and RPBE has no dispersion, which can give a molecule a false barrier to landing. The model has only the film's own surface and buries free carbon only where a quantity says so, so it can miss the decomposition that ends a real window. It assumes that by-products never return, so that an uphill cycle can run, that a dose of Si or B limits itself, and that just one layer of a compound film can react in a cycle, and mixes freely. It also assumes that H and a co-reactant's own species don't crowd the precursor's, though in DFT's layers they do. Many windows rest on that, so a note gives rev-vdW-DF2's value with shared crowding where it differs. Each cycle has its own list of steps, whose choice can change a carbon-bearing precursor's growth hundreds of times, and decide whether there is any. A full layer can jam, since a step's products need their whole size in it, which can give a false lack of growth. Growth counts as the film's where it's near its composition, the precursor doesn't go on depositing with its residues, and no one foreign solid stays favoured, with over one atom a nm² of its foreign elements on the face, through all the doses (in unlimited growth, the precursor's) of the last cycle, or of most of the last ones where they swing. One usually is after some dose, so a real film may be impure. Growth doesn't count as self-limited where a longer dose of the precursor, or of a co-reactant with Al or Zn, was found to raise the deposit steeply, to several layers. All four functionals put every checked deposition from a halide, a carbonyl or RuO4 too far uphill, by about half of its enthalpy's mean size, so a lack of growth, or etching, may be false even where they agree. This model missed our pass mark against published processes (70% of each outcome right, and temperatures within 50 K, better than guessing their median and 75% in order). So did an earlier version, whose cases guided its changes. It ran at its own doses, on flat faces, and is fitted to no case, but wasn't built blind to any. Growth counted, self-limited or not, at any temperature that the paper tried, unless one foreign solid stayed favoured. The figures are rev-vdW-DF2's. Its new cases are too few for a pass. Of 6 processes that grew the metal, it grew it in 3, but all of those are just old cases with one more dose. In 6 that grew an oxide or a nitride, it grew no metal, but nothing else either. For 7 precursors, its temperatures of decomposition were a mean 219 K from the published ones (42% of the absolute temperature; +162 K with its sign), or 120 K (23%; +40 K) if their carbon can become graphite, against 85 K for guessing their median. Many of the published ones are only upper bounds, and one is disputed. On the old cases, which are no test of the changes, it grew the metal in 19 of the 24 that did (RPBE in 4, and rev-vdW-DF2 in 2 if every adsorbate crowds every other), and wrongly in 3 of the 11 that didn't. It was off by 78 K (16%; +58 K) in 18 lowest reported temperatures of growth, against 47 K for guessing, and by 267 K (50%; +255 K) in 8 of decomposition, or 126 K (24%; +37 K) with graphite, against 86 K. Temperatures outside 50 to 650 °C count as those ends, and without graphite 9 of the 15 precursors didn't decompose below 650 °C. Most of the processes that grew the metal burn the ligands of Ru, Rh or Ir, and none confirms the model's growth from a chloride, or of a silicide or an aluminide. The model also missed our pass mark on published processes for Co, Cu, Ni, Pt, W and four nitrides, with no silicide or aluminide among them. They were listed beforehand, but the model was then changed after runs on closely related cycles, and a few weren't calculated. In rev-vdW-DF2 it grew the metal in 13 of 15 that did (7 if every adsorbate crowds every other, and 4 in RPBE), though two of those were only a Cu precursor's own decomposition. The count stayed at 13 until more of nitrogen's steps were added, which made it 14, but that came after these results had been seen, so the gain is no test. It grew the metal in just 2 of 12 more that had been set aside as poorer tests. It grew a conducting nitride in 2 of 10 that did, and only from 450 °C. Of 28 that gave an oxide, another nitride or nothing, it wrongly grew the conductor in 11 (4 with that crowding), and nothing in 14. With O₂ or O₃ as the only co-reactant, all 12 processes of Co, Cu, Ni and W really gave oxides, but it gave the metal in 7. It was off by a mean 122 K (23% of the absolute temperature; +89 K with its sign) in 11 lowest reported temperatures of growth, most of all on the nitrides, against 79 K for guessing their median. In 11 temperatures of decomposition, many only bounds and none on Cu or Ni, it was off by 264 K (51%; +264 K), or 135 K (26%; +84 K) with graphite, against 66 K. Those figures count as 650 °C the 2 that didn't grow below that, and the 7 that didn't decompose (1 with graphite)."], "members": [{"member": "(CH3)2NNH2", "note": "None up to 923 K in optB88-vdW and RPBE. In optB88-vdW it may lie at a temperature above 673 K whose equations couldn't be integrated. With shared crowding, 923 K. The cycles already deposit from 473 K in rev-vdW-DF2 (solid CoN), 423 K in r²SCAN+rVV10 (solid Co3O4) and 473 K in optB88-vdW (solid CoN), and only the favouring of that solid keeps this from counting. How much of it would form wasn't calculated. With no Hubbard U, rev-vdW-DF2 forms CoO from its elements with a static energy of -1.58 eV, 32% less in size than r²SCAN+rVV10's -2.33, so it may miss an oxide. The precursor's carbon has no sink in the model's main runs, so any that stays shuts the face, and limits the growth by assumption. A lack of deposition by the precursor alone, or a window's upper end, is therefore no sign that it's stable. Only bare C atoms and chains become graphite, so any other fragments can jam the face, and delay that by over 100 K. ", "rev-vdW-DF2": 898.0, "r²SCAN+rVV10": 898.0}, {"member": "(CH3)3CNH2", "note": "None up to 923 K in optB88-vdW and RPBE. In optB88-vdW it may lie at a temperature above 673 K whose equations couldn't be integrated. With shared crowding, 923 K. The cycles already deposit from 473 K in rev-vdW-DF2 (solid CoN), 423 K in r²SCAN+rVV10 (solid Co3O4) and 473 K in optB88-vdW (solid CoN), and only the favouring of that solid keeps this from counting. How much of it would form wasn't calculated. With no Hubbard U, rev-vdW-DF2 forms CoO from its elements with a static energy of -1.58 eV, 32% less in size than r²SCAN+rVV10's -2.33, so it may miss an oxide. The precursor's carbon has no sink in the model's main runs, so any that stays shuts the face, and limits the growth by assumption. A lack of deposition by the precursor alone, or a window's upper end, is therefore no sign that it's stable. Only bare C atoms and chains become graphite, so any other fragments can jam the face, and delay that by over 100 K. ", "rev-vdW-DF2": 898.0, "r²SCAN+rVV10": 898.0}, {"member": "CH3CH(CH3)OH", "note": "None up to 923 K in optB88-vdW. In optB88-vdW it may lie at a temperature above 673 K whose equations couldn't be integrated. With shared crowding, 923 K. The cycles already deposit from 473 K in rev-vdW-DF2 (solid CoN), 373 K in r²SCAN+rVV10 (solid CoN) and 473 K in optB88-vdW (solid CoN), and only the favouring of that solid keeps this from counting. How much of it would form wasn't calculated. With no Hubbard U, rev-vdW-DF2 forms CoO from its elements with a static energy of -1.58 eV, 32% less in size than r²SCAN+rVV10's -2.33, so it may miss an oxide. At 275 to 350 °C in RPBE the deposit rises in step with the precursor's dose, though the precursor alone deposits almost nothing. That run has only the shared steps, and may crowd the precursor's own O, N or Si differently, so either result may be false. The precursor's carbon has no sink in the model's main runs, so any that stays shuts the face, and limits the growth by assumption. A lack of deposition by the precursor alone, or a window's upper end, is therefore no sign that it's stable. Only bare C atoms and chains become graphite, so any other fragments can jam the face, and delay that by over 100 K.", "rev-vdW-DF2": 898.0, "r²SCAN+rVV10": 473.0, "RPBE": 498.0}, {"member": "CH3CH2I and then H2", "note": "None up to 923 K in optB88-vdW. In optB88-vdW it may lie at a temperature above 673 K whose equations couldn't be integrated. The cycles already deposit from 473 K in rev-vdW-DF2 (solid CoN), 423 K in r²SCAN+rVV10 (solid CoN) and 473 K in optB88-vdW (solid CoN), and only the favouring of that solid keeps this from counting. How much of it would form wasn't calculated. At 250 °C rev-vdW-DF2 favours solid CoN (which is unstable to its elements at 300 °C, and so stands for an impure film) after Co(CO)3(NO), by 0.20 eV an atom; and CoN (which is unstable to its elements at 300 °C, and so stands for an impure film) after CH3CH2I, by 0.13 eV an atom. The model keeps such atoms on top, for another dose to remove, so a real film may be less pure, or that solid. With no Hubbard U, rev-vdW-DF2 forms CoO from its elements with a static energy of -1.58 eV, 32% less in size than r²SCAN+rVV10's -2.33, so it may miss an oxide. The precursor's carbon has no sink in the model's main runs, so any that stays shuts the face, and limits the growth by assumption. A lack of deposition by the precursor alone, or a window's upper end, is therefore no sign that it's stable. Only bare C atoms and chains become graphite, so any other fragments can jam the face, and delay that by over 100 K. Growth counts as self-limited at 250 °C in rev-vdW-DF2, though it's unlimited at a lower temperature. Only thresholds tell the two apart, so it may still rise in step with the dose.", "rev-vdW-DF2": 523.0, "r²SCAN+rVV10": 773.0, "RPBE": 473.0}, {"member": "CH3CH2OH", "note": "None up to 923 K in optB88-vdW. In optB88-vdW it may lie at a temperature above 673 K whose equations couldn't be integrated. With shared crowding, 923 K. The cycles already deposit from 473 K in rev-vdW-DF2 (solid CoN), 373 K in r²SCAN+rVV10 (solid CoN) and 473 K in optB88-vdW (solid CoN), and only the favouring of that solid keeps this from counting. How much of it would form wasn't calculated. With no Hubbard U, rev-vdW-DF2 forms CoO from its elements with a static energy of -1.58 eV, 32% less in size than r²SCAN+rVV10's -2.33, so it may miss an oxide. At 150 °C in r²SCAN+rVV10; 275 to 350 °C in RPBE the deposit rises in step with the precursor's dose, though the precursor alone deposits almost nothing. That run has only the shared steps, and may crowd the precursor's own O, N or Si differently, so either result may be false. The precursor's carbon has no sink in the model's main runs, so any that stays shuts the face, and limits the growth by assumption. A lack of deposition by the precursor alone, or a window's upper end, is therefore no sign that it's stable. Only bare C atoms and chains become graphite, so any other fragments can jam the face, and delay that by over 100 K.", "rev-vdW-DF2": 898.0, "r²SCAN+rVV10": 473.0, "RPBE": 498.0}, {"member": "CH3OH", "note": "None up to 923 K in optB88-vdW. In optB88-vdW it may lie at a temperature above 673 K whose equations couldn't be integrated. With shared crowding, 923 K. The cycles already deposit from 473 K in rev-vdW-DF2 (solid CoN), 373 K in r²SCAN+rVV10 (solid CoN) and 473 K in optB88-vdW (solid CoN), and only the favouring of that solid keeps this from counting. How much of it would form wasn't calculated. With no Hubbard U, rev-vdW-DF2 forms CoO from its elements with a static energy of -1.58 eV, 32% less in size than r²SCAN+rVV10's -2.33, so it may miss an oxide. At 275 to 350 °C in RPBE the deposit rises in step with the precursor's dose, though the precursor alone deposits almost nothing. That run has only the shared steps, and may crowd the precursor's own O, N or Si differently, so either result may be false. The precursor's carbon has no sink in the model's main runs, so any that stays shuts the face, and limits the growth by assumption. A lack of deposition by the precursor alone, or a window's upper end, is therefore no sign that it's stable. Only bare C atoms and chains become graphite, so any other fragments can jam the face, and delay that by over 100 K.", "rev-vdW-DF2": 898.0, "r²SCAN+rVV10": 473.0, "RPBE": 498.0}, {"member": "H2", "note": "None up to 923 K in optB88-vdW. In optB88-vdW it may lie at a temperature above 673 K whose equations couldn't be integrated. The cycles already deposit from 498 K in rev-vdW-DF2 (solid CoN), 423 K in r²SCAN+rVV10 (solid CoN) and 473 K in optB88-vdW (solid CoN), and only the favouring of that solid keeps this from counting. How much of it would form wasn't calculated. With no Hubbard U, rev-vdW-DF2 forms CoO from its elements with a static energy of -1.58 eV, 32% less in size than r²SCAN+rVV10's -2.33, so it may miss an oxide. The precursor's carbon has no sink in the model's main runs, so any that stays shuts the face, and limits the growth by assumption. A lack of deposition by the precursor alone, or a window's upper end, is therefore no sign that it's stable. Only bare C atoms and chains become graphite, so any other fragments can jam the face, and delay that by over 100 K.", "rev-vdW-DF2": 923.0, "r²SCAN+rVV10": 773.0, "RPBE": 498.0}, {"member": "H2O", "note": "None up to 923 K in optB88-vdW. In optB88-vdW it may lie at a temperature above 673 K whose equations couldn't be integrated. With shared crowding, 923 K. The cycles already deposit from 498 K in rev-vdW-DF2 (solid CoN), 423 K in r²SCAN+rVV10 (solid CoN) and 473 K in optB88-vdW (solid CoN), and only the favouring of that solid keeps this from counting. How much of it would form wasn't calculated. With no Hubbard U, rev-vdW-DF2 forms CoO from its elements with a static energy of -1.58 eV, 32% less in size than r²SCAN+rVV10's -2.33, so it may miss an oxide. At 150 °C in r²SCAN+rVV10; 300 to 350 °C in RPBE the deposit rises in step with the precursor's dose, though the precursor alone deposits almost nothing. That run has only the shared steps, and may crowd the precursor's own O, N or Si differently, so either result may be false. The precursor's carbon has no sink in the model's main runs, so any that stays shuts the face, and limits the growth by assumption. A lack of deposition by the precursor alone, or a window's upper end, is therefore no sign that it's stable. Only bare C atoms and chains become graphite, so any other fragments can jam the face, and delay that by over 100 K.", "rev-vdW-DF2": 898.0, "r²SCAN+rVV10": 748.0, "RPBE": 498.0}, {"member": "H2O2", "note": "None up to 923 K in optB88-vdW. In optB88-vdW it may lie at a temperature above 673 K whose equations couldn't be integrated. With shared crowding, 923 K. The cycles already deposit from 498 K in rev-vdW-DF2 (solid CoN), 423 K in r²SCAN+rVV10 (solid CoN) and 473 K in optB88-vdW (solid CoN), and only the favouring of that solid keeps this from counting. How much of it would form wasn't calculated. With no Hubbard U, rev-vdW-DF2 forms CoO from its elements with a static energy of -1.58 eV, 32% less in size than r²SCAN+rVV10's -2.33, so it may miss an oxide. At 150 °C in r²SCAN+rVV10; 325 to 350 °C in RPBE the deposit rises in step with the precursor's dose, though the precursor alone deposits almost nothing. That run has only the shared steps, and may crowd the precursor's own O, N or Si differently, so either result may be false. The precursor's carbon has no sink in the model's main runs, so any that stays shuts the face, and limits the growth by assumption. A lack of deposition by the precursor alone, or a window's upper end, is therefore no sign that it's stable. Only bare C atoms and chains become graphite, so any other fragments can jam the face, and delay that by over 100 K.", "rev-vdW-DF2": 898.0, "r²SCAN+rVV10": 473.0, "RPBE": 448.0}, {"member": "HCHO", "note": "None up to 923 K in r²SCAN+rVV10 and optB88-vdW. In optB88-vdW it may lie at a temperature above 673 K whose equations couldn't be integrated. With shared crowding, 923 K. The cycles already deposit from 448 K in rev-vdW-DF2 (solid C), 323 K in r²SCAN+rVV10 (solid C) and 473 K in optB88-vdW (solid C), and only the favouring of that solid keeps this from counting. How much of it would form wasn't calculated. With no Hubbard U, rev-vdW-DF2 forms CoO from its elements with a static energy of -1.58 eV, 32% less in size than r²SCAN+rVV10's -2.33, so it may miss an oxide. At 275 to 375 °C in RPBE the deposit rises in step with the precursor's dose, though the precursor alone deposits almost nothing. That run has only the shared steps, and may crowd the precursor's own O, N or Si differently, so either result may be false. The precursor's carbon has no sink in the model's main runs, so any that stays shuts the face, and limits the growth by assumption. A lack of deposition by the precursor alone, or a window's upper end, is therefore no sign that it's stable. Only bare C atoms and chains become graphite, so any other fragments can jam the face, and delay that by over 100 K. Near or below the simulated amounts of C*, DFT's layers rebuild the face or react, so their saturation is unsure, and a real face may go on reacting.", "rev-vdW-DF2": 898.0, "RPBE": 523.0}, {"member": "HCOOH", "note": "None up to 923 K in optB88-vdW. In optB88-vdW it may lie at a temperature above 673 K whose equations couldn't be integrated. With shared crowding, 923 K. The cycles already deposit from 473 K in rev-vdW-DF2 (solid CoN), 423 K in r²SCAN+rVV10 (solid CoN) and 473 K in optB88-vdW (solid CoN), and only the favouring of that solid keeps this from counting. How much of it would form wasn't calculated. With no Hubbard U, rev-vdW-DF2 forms CoO from its elements with a static energy of -1.58 eV, 32% less in size than r²SCAN+rVV10's -2.33, so it may miss an oxide. At 275 to 375 °C in RPBE the deposit rises in step with the precursor's dose, though the precursor alone deposits almost nothing. That run has only the shared steps, and may crowd the precursor's own O, N or Si differently, so either result may be false. The precursor's carbon has no sink in the model's main runs, so any that stays shuts the face, and limits the growth by assumption. A lack of deposition by the precursor alone, or a window's upper end, is therefore no sign that it's stable. Only bare C atoms and chains become graphite, so any other fragments can jam the face, and delay that by over 100 K. At 150 °C in r²SCAN+rVV10 the cycles don't settle, but swing, and their mean is given. Such swings need the model's uniform layer, and may not be real.", "rev-vdW-DF2": 898.0, "r²SCAN+rVV10": 448.0, "RPBE": 498.0}, {"member": "HI and then H2", "note": "None up to 923 K in optB88-vdW. In optB88-vdW it may lie at a temperature above 673 K whose equations couldn't be integrated. With shared crowding, 923 K. The cycles already deposit from 473 K in rev-vdW-DF2 (solid CoN), 423 K in r²SCAN+rVV10 (solid CoN) and 473 K in optB88-vdW (solid CoN), and only the favouring of that solid keeps this from counting. How much of it would form wasn't calculated. At 250 °C rev-vdW-DF2 favours solid CoN (which is unstable to its elements at 300 °C, and so stands for an impure film) after Co(CO)3(NO), by 0.20 eV an atom; and CoN (which is unstable to its elements at 300 °C, and so stands for an impure film) after HI, by 0.12 eV an atom. The model keeps such atoms on top, for another dose to remove, so a real film may be less pure, or that solid. With no Hubbard U, rev-vdW-DF2 forms CoO from its elements with a static energy of -1.58 eV, 32% less in size than r²SCAN+rVV10's -2.33, so it may miss an oxide. The precursor's carbon has no sink in the model's main runs, so any that stays shuts the face, and limits the growth by assumption. A lack of deposition by the precursor alone, or a window's upper end, is therefore no sign that it's stable. Only bare C atoms and chains become graphite, so any other fragments can jam the face, and delay that by over 100 K. Growth counts as self-limited at 250 °C in rev-vdW-DF2, though it's unlimited at a lower temperature. Only thresholds tell the two apart, so it may still rise in step with the dose. Up to 400 °C the film is etched as CoI2 in only some functionals (275 to 400 °C in RPBE), so that may be their error.", "rev-vdW-DF2": 523.0, "r²SCAN+rVV10": 773.0, "RPBE": 498.0}, {"member": "N2O", "note": "None up to 923 K in optB88-vdW. In optB88-vdW it may lie at a temperature above 673 K whose equations couldn't be integrated. With shared crowding, 923 K. The cycles already deposit from 398 K in rev-vdW-DF2 (solid CoN), 373 K in r²SCAN+rVV10 (solid CoN) and 398 K in optB88-vdW (solid CoN), and only the favouring of that solid keeps this from counting. How much of it would form wasn't calculated. With no Hubbard U, rev-vdW-DF2 forms CoO from its elements with a static energy of -1.58 eV, 32% less in size than r²SCAN+rVV10's -2.33, so it may miss an oxide. At 150 to 175 °C in rev-vdW-DF2; 125 to 150 °C in r²SCAN+rVV10; 125 to 150 °C in optB88-vdW; 100 to 150 °C in RPBE the deposit rises in step with the precursor's dose, though the precursor alone deposits almost nothing. That run has only the shared steps, and may crowd the precursor's own O, N or Si differently, so either result may be false. The precursor's carbon has no sink in the model's main runs, so any that stays shuts the face, and limits the growth by assumption. A lack of deposition by the precursor alone, or a window's upper end, is therefore no sign that it's stable. Only bare C atoms and chains become graphite, so any other fragments can jam the face, and delay that by over 100 K.", "rev-vdW-DF2": 898.0, "r²SCAN+rVV10": 748.0, "RPBE": 348.0}, {"member": "NH3", "note": "None up to 923 K in optB88-vdW. In optB88-vdW it may lie at a temperature above 673 K whose equations couldn't be integrated. With shared crowding, 923 K. The cycles already deposit from 473 K in rev-vdW-DF2 (solid CoN), 423 K in r²SCAN+rVV10 (solid Co3O4) and 473 K in optB88-vdW (solid Co3O4), and only the favouring of that solid keeps this from counting. How much of it would form wasn't calculated. With no Hubbard U, rev-vdW-DF2 forms CoO from its elements with a static energy of -1.58 eV, 32% less in size than r²SCAN+rVV10's -2.33, so it may miss an oxide. The precursor's carbon has no sink in the model's main runs, so any that stays shuts the face, and limits the growth by assumption. A lack of deposition by the precursor alone, or a window's upper end, is therefore no sign that it's stable. Only bare C atoms and chains become graphite, so any other fragments can jam the face, and delay that by over 100 K. Growth counts as self-limited at 550 to 650 °C in RPBE, though it's unlimited at a lower temperature. Only thresholds tell the two apart, so it may still rise in step with the dose.", "rev-vdW-DF2": 898.0, "r²SCAN+rVV10": 748.0, "RPBE": 798.0}, {"member": "NH3 and then H2", "note": "None up to 923 K in optB88-vdW. In optB88-vdW it may lie at a temperature above 673 K whose equations couldn't be integrated. With shared crowding, 523 K. The cycles already deposit from 348 K in r²SCAN+rVV10 (solid C) and 473 K in optB88-vdW (solid CoN), and only the favouring of that solid keeps this from counting. How much of it would form wasn't calculated. The model keeps such atoms on top, for another dose to remove, so a real film may be less pure, or that solid. With no Hubbard U, rev-vdW-DF2 forms CoO from its elements with a static energy of -1.58 eV, 32% less in size than r²SCAN+rVV10's -2.33, so it may miss an oxide. The precursor's carbon has no sink in the model's main runs, so any that stays shuts the face, and limits the growth by assumption. A lack of deposition by the precursor alone, or a window's upper end, is therefore no sign that it's stable. Only bare C atoms and chains become graphite, so any other fragments can jam the face, and delay that by over 100 K. Growth counts as self-limited at 250 to 325 °C in RPBE, but may not be saturated, since at up to 100 K less the deposit rises steeply with a longer dose.", "rev-vdW-DF2": 473.0, "r²SCAN+rVV10": 373.0, "RPBE": 423.0}, {"member": "O2", "note": "None up to 923 K in optB88-vdW. In optB88-vdW it may lie at a temperature above 673 K whose equations couldn't be integrated. With shared crowding, 923 K. The cycles already deposit from 498 K in rev-vdW-DF2 (solid Co3O4), 423 K in r²SCAN+rVV10 (solid Co3O4), 473 K in optB88-vdW (solid Co3O4) and 448 K in RPBE (solid Co3O4), and only the favouring of that solid keeps this from counting. How much of it would form wasn't calculated. With O2 or O3 alone, all 12 checked published processes of Co, Cu, Ni and W gave oxides, which can't grow in these cycles, so the growth of metallic Co is probably false. With no Hubbard U, rev-vdW-DF2 forms CoO from its elements with a static energy of -1.58 eV, 32% less in size than r²SCAN+rVV10's -2.33, so it may miss an oxide. The precursor's carbon has no sink in the model's main runs, so any that stays shuts the face, and limits the growth by assumption. A lack of deposition by the precursor alone, or a window's upper end, is therefore no sign that it's stable. Only bare C atoms and chains become graphite, so any other fragments can jam the face, and delay that by over 100 K. CoO leaves as fast as its vapour pressure in the model allows at 650 °C in RPBE. That rate is an upper bound, and the pressure can be several powers of ten off, so any etching, onset or end of growth there is unsure. Growth counts as self-limited at 275 °C in RPBE, but may not be saturated, since at up to 100 K less the deposit rises steeply with a longer dose.", "rev-vdW-DF2": 898.0, "r²SCAN+rVV10": 748.0, "RPBE": 498.0}, {"member": "O2 and then CH3OH", "note": "None up to 923 K in r²SCAN+rVV10 and optB88-vdW. In optB88-vdW it may lie at a temperature above 673 K whose equations couldn't be integrated. With shared crowding, 923 K. The cycles already deposit from 473 K in rev-vdW-DF2 (solid Co3O4), 423 K in r²SCAN+rVV10 (solid Co3O4), 473 K in optB88-vdW (solid Co3O4) and 423 K in RPBE (solid Co3O4), and only the favouring of that solid keeps this from counting. How much of it would form wasn't calculated. With no Hubbard U, rev-vdW-DF2 forms CoO from its elements with a static energy of -1.58 eV, 32% less in size than r²SCAN+rVV10's -2.33, so it may miss an oxide. The precursor's carbon has no sink in the model's main runs, so any that stays shuts the face, and limits the growth by assumption. A lack of deposition by the precursor alone, or a window's upper end, is therefore no sign that it's stable. Only bare C atoms and chains become graphite, so any other fragments can jam the face, and delay that by over 100 K. CoO leaves as fast as its vapour pressure in the model allows at 650 °C in RPBE. That rate is an upper bound, and the pressure can be several powers of ten off, so any etching, onset or end of growth there is unsure. Growth counts as self-limited at 275 °C in RPBE, but may not be saturated, since at up to 100 K less the deposit rises steeply with a longer dose.", "rev-vdW-DF2": 898.0, "RPBE": 498.0}, {"member": "O2 and then H2", "note": "With shared crowding, 923 K. The cycles already deposit from 448 K in optB88-vdW (solid CoN), and only the favouring of that solid keeps this from counting. How much of it would form wasn't calculated. The model keeps such atoms on top, for another dose to remove, so a real film may be less pure, or that solid. With no Hubbard U, rev-vdW-DF2 forms CoO from its elements with a static energy of -1.58 eV, 32% less in size than r²SCAN+rVV10's -2.33, so it may miss an oxide. At 300 to 400 °C in RPBE the deposit rises in step with the precursor's dose, though the precursor alone deposits almost nothing. That run has only the shared steps, and may crowd the precursor's own O, N or Si differently, so either result may be false. The precursor's carbon has no sink in the model's main runs, so any that stays shuts the face, and limits the growth by assumption. A lack of deposition by the precursor alone, or a window's upper end, is therefore no sign that it's stable. Only bare C atoms and chains become graphite, so any other fragments can jam the face, and delay that by over 100 K. CoO leaves as fast as its vapour pressure in the model allows at 650 °C in RPBE. That rate is an upper bound, and the pressure can be several powers of ten off, so any etching, onset or end of growth there is unsure.", "rev-vdW-DF2": 448.0, "r²SCAN+rVV10": 348.0, "optB88-vdW": 473.0, "RPBE": 448.0}, {"member": "O2 and then NH3", "note": "Perhaps lower in rev-vdW-DF2 and r²SCAN+rVV10. With shared crowding, 923 K. The cycles already deposit from 323 K in optB88-vdW (solid Co3O4) and 398 K in RPBE (solid Co3O4), and only the favouring of that solid keeps this from counting. How much of it would form wasn't calculated. At 75 °C rev-vdW-DF2 favours solid Co3O4 after O2, by 0.90 eV an atom; and Co3O4 after NH3, by 0.77 eV an atom. The model keeps such atoms on top, for another dose to remove, so a real film may be less pure, or that solid. With no Hubbard U, rev-vdW-DF2 forms CoO from its elements with a static energy of -1.58 eV, 32% less in size than r²SCAN+rVV10's -2.33, so it may miss an oxide. That run has only the shared steps, and may crowd the precursor's own O, N or Si differently, so either result may be false. The precursor's carbon has no sink in the model's main runs, so any that stays shuts the face, and limits the growth by assumption. A lack of deposition by the precursor alone, or a window's upper end, is therefore no sign that it's stable. Only bare C atoms and chains become graphite, so any other fragments can jam the face, and delay that by over 100 K. CoO leaves as fast as its vapour pressure in the model allows at 650 °C in RPBE. That rate is an upper bound, and the pressure can be several powers of ten off, so any etching, onset or end of growth there is unsure. ", "rev-vdW-DF2": 323.0, "r²SCAN+rVV10": 323.0, "optB88-vdW": 348.0, "RPBE": 523.0}, {"member": "O3", "note": "None up to 923 K in optB88-vdW. In optB88-vdW it may lie at a temperature above 673 K whose equations couldn't be integrated. With shared crowding, 923 K. The cycles already deposit from 498 K in rev-vdW-DF2 (solid Co3O4), 423 K in r²SCAN+rVV10 (solid Co3O4), 473 K in optB88-vdW (solid Co3O4) and 448 K in RPBE (solid Co3O4), and only the favouring of that solid keeps this from counting. How much of it would form wasn't calculated. With O2 or O3 alone, all 12 checked published processes of Co, Cu, Ni and W gave oxides, which can't grow in these cycles, so the growth of metallic Co is probably false. With no Hubbard U, rev-vdW-DF2 forms CoO from its elements with a static energy of -1.58 eV, 32% less in size than r²SCAN+rVV10's -2.33, so it may miss an oxide. The precursor's carbon has no sink in the model's main runs, so any that stays shuts the face, and limits the growth by assumption. A lack of deposition by the precursor alone, or a window's upper end, is therefore no sign that it's stable. Only bare C atoms and chains become graphite, so any other fragments can jam the face, and delay that by over 100 K. CoO leaves as fast as its vapour pressure in the model allows at 650 °C in RPBE. That rate is an upper bound, and the pressure can be several powers of ten off, so any etching, onset or end of growth there is unsure. Growth counts as self-limited at 275 °C in RPBE, but may not be saturated, since at up to 100 K less the deposit rises steeply with a longer dose.", "rev-vdW-DF2": 898.0, "r²SCAN+rVV10": 748.0, "RPBE": 473.0}, {"member": "O3 and then H2", "note": "With shared crowding, 923 K. The cycles already deposit from 448 K in rev-vdW-DF2 (solid CoN), and only the favouring of that solid keeps this from counting. How much of it would form wasn't calculated. The model keeps such atoms on top, for another dose to remove, so a real film may be less pure, or that solid. With no Hubbard U, rev-vdW-DF2 forms CoO from its elements with a static energy of -1.58 eV, 32% less in size than r²SCAN+rVV10's -2.33, so it may miss an oxide. At 325 to 400 °C in RPBE the deposit rises in step with the precursor's dose, though the precursor alone deposits almost nothing. That run has only the shared steps, and may crowd the precursor's own O, N or Si differently, so either result may be false. The precursor's carbon has no sink in the model's main runs, so any that stays shuts the face, and limits the growth by assumption. A lack of deposition by the precursor alone, or a window's upper end, is therefore no sign that it's stable. Only bare C atoms and chains become graphite, so any other fragments can jam the face, and delay that by over 100 K. CoO leaves as fast as its vapour pressure in the model allows at 650 °C in RPBE. That rate is an upper bound, and the pressure can be several powers of ten off, so any etching, onset or end of growth there is unsure.", "rev-vdW-DF2": 473.0, "r²SCAN+rVV10": 348.0, "optB88-vdW": 473.0, "RPBE": 448.0}, {"member": "chd", "note": "None up to 923 K in rev-vdW-DF2, r²SCAN+rVV10 and optB88-vdW. In optB88-vdW it may lie at a temperature above 673 K whose equations couldn't be integrated. The cycles already deposit from 498 K in rev-vdW-DF2 (solid CoN), 423 K in r²SCAN+rVV10 (solid CoN) and 473 K in optB88-vdW (solid CoN), and only the favouring of that solid keeps this from counting. How much of it would form wasn't calculated. With no Hubbard U, rev-vdW-DF2 forms CoO from its elements with a static energy of -1.58 eV, 32% less in size than r²SCAN+rVV10's -2.33, so it may miss an oxide. The precursor's carbon has no sink in the model's main runs, so any that stays shuts the face, and limits the growth by assumption. A lack of deposition by the precursor alone, or a window's upper end, is therefore no sign that it's stable. Only bare C atoms and chains become graphite, so any other fragments can jam the face, and delay that by over 100 K. Such swings need the model's uniform layer, and may not be real. Near or below the simulated amounts of C*, DFT's layers rebuild the face or react, so their saturation is unsure, and a real face may go on reacting.", "RPBE": 748.0}], "agreement": {"margin": 25.0, "all methods but RPBE": {"on_each_member's_sign": {"agree": 19, "disagree": 0}, "on_each_pair's_order": {"agree": 65, "disagree": 10, "too_close_to_tell": 96}}, "all methods": {"on_each_member's_sign": {"agree": 21, "disagree": 0}, "on_each_pair's_order": {"agree": 49, "disagree": 27, "too_close_to_tell": 130}}, "r²SCAN+rVV10 against rev-vdW-DF2": {"on_each_member's_sign": {"agree": 19, "disagree": 0}, "on_each_pair's_order": {"agree": 65, "disagree": 10, "too_close_to_tell": 96}, "mean_difference": -151.0, "mean_absolute_difference_as_percent_of_the_mean_size": 26.8, "mean_absolute_difference_in_changes_between_members_as_percent_of_their_mean_size": 110.3}, "optB88-vdW against rev-vdW-DF2": {"on_each_member's_sign": {"agree": 3, "disagree": 0}, "on_each_pair's_order": {"agree": 2, "disagree": 0, "too_close_to_tell": 1}, "mean_difference": 16.7, "mean_absolute_difference_as_percent_of_the_mean_size": 4.0, "mean_absolute_difference_in_changes_between_members_as_percent_of_their_mean_size": 16.7}, "RPBE against rev-vdW-DF2": {"on_each_member's_sign": {"agree": 19, "disagree": 0}, "on_each_pair's_order": {"agree": 39, "disagree": 13, "too_close_to_tell": 119}, "mean_difference": -267.0, "mean_absolute_difference_as_percent_of_the_mean_size": 37.9, "mean_absolute_difference_in_changes_between_members_as_percent_of_their_mean_size": 109.8}}}, {"quantity": "the width of the film's window of self-limited growth up to 400 °C, in K (25 for each temperature in it)", "methods_and_checks": ["Our own mean-field simulations of thermal ALD on one face of the film, every 25 °C from 50 to 650 °C, with rate constants from plane-wave DFT: rev-vdW-DF2's structures and vibrations, and each functional's single points. Doses are 10 Pa of the precursor for 2 s and 100 Pa of each co-reactant for 10 s. optB88-vdW is close kin to rev-vdW-DF2, and RPBE has no dispersion, which can give a molecule a false barrier to landing. The model has only the film's own surface and buries free carbon only where a quantity says so, so it can miss the decomposition that ends a real window. It assumes that by-products never return, so that an uphill cycle can run, that a dose of Si or B limits itself, and that just one layer of a compound film can react in a cycle, and mixes freely. It also assumes that H and a co-reactant's own species don't crowd the precursor's, though in DFT's layers they do. Many windows rest on that, so a note gives rev-vdW-DF2's value with shared crowding where it differs. Each cycle has its own list of steps, whose choice can change a carbon-bearing precursor's growth hundreds of times, and decide whether there is any. A full layer can jam, since a step's products need their whole size in it, which can give a false lack of growth. Growth counts as the film's where it's near its composition, the precursor doesn't go on depositing with its residues, and no one foreign solid stays favoured, with over one atom a nm² of its foreign elements on the face, through all the doses (in unlimited growth, the precursor's) of the last cycle, or of most of the last ones where they swing. One usually is after some dose, so a real film may be impure. Growth doesn't count as self-limited where a longer dose of the precursor, or of a co-reactant with Al or Zn, was found to raise the deposit steeply, to several layers. All four functionals put every checked deposition from a halide, a carbonyl or RuO4 too far uphill, by about half of its enthalpy's mean size, so a lack of growth, or etching, may be false even where they agree. This model missed our pass mark against published processes (70% of each outcome right, and temperatures within 50 K, better than guessing their median and 75% in order). So did an earlier version, whose cases guided its changes. It ran at its own doses, on flat faces, and is fitted to no case, but wasn't built blind to any. Growth counted, self-limited or not, at any temperature that the paper tried, unless one foreign solid stayed favoured. The figures are rev-vdW-DF2's. Its new cases are too few for a pass. Of 6 processes that grew the metal, it grew it in 3, but all of those are just old cases with one more dose. In 6 that grew an oxide or a nitride, it grew no metal, but nothing else either. For 7 precursors, its temperatures of decomposition were a mean 219 K from the published ones (42% of the absolute temperature; +162 K with its sign), or 120 K (23%; +40 K) if their carbon can become graphite, against 85 K for guessing their median. Many of the published ones are only upper bounds, and one is disputed. On the old cases, which are no test of the changes, it grew the metal in 19 of the 24 that did (RPBE in 4, and rev-vdW-DF2 in 2 if every adsorbate crowds every other), and wrongly in 3 of the 11 that didn't. It was off by 78 K (16%; +58 K) in 18 lowest reported temperatures of growth, against 47 K for guessing, and by 267 K (50%; +255 K) in 8 of decomposition, or 126 K (24%; +37 K) with graphite, against 86 K. Temperatures outside 50 to 650 °C count as those ends, and without graphite 9 of the 15 precursors didn't decompose below 650 °C. Most of the processes that grew the metal burn the ligands of Ru, Rh or Ir, and none confirms the model's growth from a chloride, or of a silicide or an aluminide. The model also missed our pass mark on published processes for Co, Cu, Ni, Pt, W and four nitrides, with no silicide or aluminide among them. They were listed beforehand, but the model was then changed after runs on closely related cycles, and a few weren't calculated. In rev-vdW-DF2 it grew the metal in 13 of 15 that did (7 if every adsorbate crowds every other, and 4 in RPBE), though two of those were only a Cu precursor's own decomposition. The count stayed at 13 until more of nitrogen's steps were added, which made it 14, but that came after these results had been seen, so the gain is no test. It grew the metal in just 2 of 12 more that had been set aside as poorer tests. It grew a conducting nitride in 2 of 10 that did, and only from 450 °C. Of 28 that gave an oxide, another nitride or nothing, it wrongly grew the conductor in 11 (4 with that crowding), and nothing in 14. With O₂ or O₃ as the only co-reactant, all 12 processes of Co, Cu, Ni and W really gave oxides, but it gave the metal in 7. It was off by a mean 122 K (23% of the absolute temperature; +89 K with its sign) in 11 lowest reported temperatures of growth, most of all on the nitrides, against 79 K for guessing their median. In 11 temperatures of decomposition, many only bounds and none on Cu or Ni, it was off by 264 K (51%; +264 K), or 135 K (26%; +84 K) with graphite, against 66 K. Those figures count as 650 °C the 2 that didn't grow below that, and the 7 that didn't decompose (1 with graphite)."], "members": [{"member": "(CH3)2NNH2", "note": "With no Hubbard U, rev-vdW-DF2 forms CoO from its elements with a static energy of -1.58 eV, 32% less in size than r²SCAN+rVV10's -2.33, so it may miss an oxide. The precursor's carbon has no sink in the model's main runs, so any that stays shuts the face, and limits the growth by assumption. A lack of deposition by the precursor alone, or a window's upper end, is therefore no sign that it's stable. Only bare C atoms and chains become graphite, so any other fragments can jam the face, and delay that by over 100 K. ", "rev-vdW-DF2": 0.0, "r²SCAN+rVV10": 0.0, "optB88-vdW": 0.0, "RPBE": 0.0}, {"member": "(CH3)3CNH2", "note": "With no Hubbard U, rev-vdW-DF2 forms CoO from its elements with a static energy of -1.58 eV, 32% less in size than r²SCAN+rVV10's -2.33, so it may miss an oxide. The precursor's carbon has no sink in the model's main runs, so any that stays shuts the face, and limits the growth by assumption. A lack of deposition by the precursor alone, or a window's upper end, is therefore no sign that it's stable. Only bare C atoms and chains become graphite, so any other fragments can jam the face, and delay that by over 100 K. ", "rev-vdW-DF2": 0.0, "r²SCAN+rVV10": 0.0, "optB88-vdW": 0.0, "RPBE": 0.0}, {"member": "CH3CH(CH3)OH", "note": "With no Hubbard U, rev-vdW-DF2 forms CoO from its elements with a static energy of -1.58 eV, 32% less in size than r²SCAN+rVV10's -2.33, so it may miss an oxide. At 275 to 350 °C in RPBE the deposit rises in step with the precursor's dose, though the precursor alone deposits almost nothing. That run has only the shared steps, and may crowd the precursor's own O, N or Si differently, so either result may be false. The precursor's carbon has no sink in the model's main runs, so any that stays shuts the face, and limits the growth by assumption. A lack of deposition by the precursor alone, or a window's upper end, is therefore no sign that it's stable. Only bare C atoms and chains become graphite, so any other fragments can jam the face, and delay that by over 100 K.", "rev-vdW-DF2": 0.0, "r²SCAN+rVV10": 0.0, "optB88-vdW": 0.0, "RPBE": 25.0}, {"member": "CH3CH2I and then H2", "note": "At 250 °C rev-vdW-DF2 favours solid CoN (which is unstable to its elements at 300 °C, and so stands for an impure film) after Co(CO)3(NO), by 0.20 eV an atom; and CoN (which is unstable to its elements at 300 °C, and so stands for an impure film) after CH3CH2I, by 0.13 eV an atom. The model keeps such atoms on top, for another dose to remove, so a real film may be less pure, or that solid. With no Hubbard U, rev-vdW-DF2 forms CoO from its elements with a static energy of -1.58 eV, 32% less in size than r²SCAN+rVV10's -2.33, so it may miss an oxide. The precursor's carbon has no sink in the model's main runs, so any that stays shuts the face, and limits the growth by assumption. A lack of deposition by the precursor alone, or a window's upper end, is therefore no sign that it's stable. Only bare C atoms and chains become graphite, so any other fragments can jam the face, and delay that by over 100 K. Growth counts as self-limited at 250 °C in rev-vdW-DF2, though it's unlimited at a lower temperature. Only thresholds tell the two apart, so it may still rise in step with the dose.", "rev-vdW-DF2": 25.0, "r²SCAN+rVV10": 0.0, "optB88-vdW": 0.0}, {"member": "CH3CH2OH", "note": "With no Hubbard U, rev-vdW-DF2 forms CoO from its elements with a static energy of -1.58 eV, 32% less in size than r²SCAN+rVV10's -2.33, so it may miss an oxide. At 150 °C in r²SCAN+rVV10; 275 to 350 °C in RPBE the deposit rises in step with the precursor's dose, though the precursor alone deposits almost nothing. That run has only the shared steps, and may crowd the precursor's own O, N or Si differently, so either result may be false. The precursor's carbon has no sink in the model's main runs, so any that stays shuts the face, and limits the growth by assumption. A lack of deposition by the precursor alone, or a window's upper end, is therefore no sign that it's stable. Only bare C atoms and chains become graphite, so any other fragments can jam the face, and delay that by over 100 K.", "rev-vdW-DF2": 0.0, "r²SCAN+rVV10": 0.0, "optB88-vdW": 0.0, "RPBE": 25.0}, {"member": "CH3OH", "note": "With no Hubbard U, rev-vdW-DF2 forms CoO from its elements with a static energy of -1.58 eV, 32% less in size than r²SCAN+rVV10's -2.33, so it may miss an oxide. At 275 to 350 °C in RPBE the deposit rises in step with the precursor's dose, though the precursor alone deposits almost nothing. That run has only the shared steps, and may crowd the precursor's own O, N or Si differently, so either result may be false. The precursor's carbon has no sink in the model's main runs, so any that stays shuts the face, and limits the growth by assumption. A lack of deposition by the precursor alone, or a window's upper end, is therefore no sign that it's stable. Only bare C atoms and chains become graphite, so any other fragments can jam the face, and delay that by over 100 K.", "rev-vdW-DF2": 0.0, "r²SCAN+rVV10": 0.0, "optB88-vdW": 0.0, "RPBE": 25.0}, {"member": "H2", "note": "With no Hubbard U, rev-vdW-DF2 forms CoO from its elements with a static energy of -1.58 eV, 32% less in size than r²SCAN+rVV10's -2.33, so it may miss an oxide. The precursor's carbon has no sink in the model's main runs, so any that stays shuts the face, and limits the growth by assumption. A lack of deposition by the precursor alone, or a window's upper end, is therefore no sign that it's stable. Only bare C atoms and chains become graphite, so any other fragments can jam the face, and delay that by over 100 K.", "rev-vdW-DF2": 0.0, "r²SCAN+rVV10": 0.0, "optB88-vdW": 0.0}, {"member": "H2O", "note": "With no Hubbard U, rev-vdW-DF2 forms CoO from its elements with a static energy of -1.58 eV, 32% less in size than r²SCAN+rVV10's -2.33, so it may miss an oxide. At 150 °C in r²SCAN+rVV10; 300 to 350 °C in RPBE the deposit rises in step with the precursor's dose, though the precursor alone deposits almost nothing. That run has only the shared steps, and may crowd the precursor's own O, N or Si differently, so either result may be false. The precursor's carbon has no sink in the model's main runs, so any that stays shuts the face, and limits the growth by assumption. A lack of deposition by the precursor alone, or a window's upper end, is therefore no sign that it's stable. Only bare C atoms and chains become graphite, so any other fragments can jam the face, and delay that by over 100 K.", "rev-vdW-DF2": 0.0, "r²SCAN+rVV10": 0.0, "optB88-vdW": 0.0, "RPBE": 25.0}, {"member": "H2O2", "note": "With no Hubbard U, rev-vdW-DF2 forms CoO from its elements with a static energy of -1.58 eV, 32% less in size than r²SCAN+rVV10's -2.33, so it may miss an oxide. At 150 °C in r²SCAN+rVV10; 325 to 350 °C in RPBE the deposit rises in step with the precursor's dose, though the precursor alone deposits almost nothing. That run has only the shared steps, and may crowd the precursor's own O, N or Si differently, so either result may be false. The precursor's carbon has no sink in the model's main runs, so any that stays shuts the face, and limits the growth by assumption. A lack of deposition by the precursor alone, or a window's upper end, is therefore no sign that it's stable. Only bare C atoms and chains become graphite, so any other fragments can jam the face, and delay that by over 100 K.", "rev-vdW-DF2": 0.0, "r²SCAN+rVV10": 0.0, "optB88-vdW": 0.0, "RPBE": 75.0}, {"member": "HCHO", "note": "With no Hubbard U, rev-vdW-DF2 forms CoO from its elements with a static energy of -1.58 eV, 32% less in size than r²SCAN+rVV10's -2.33, so it may miss an oxide. At 275 to 375 °C in RPBE the deposit rises in step with the precursor's dose, though the precursor alone deposits almost nothing. That run has only the shared steps, and may crowd the precursor's own O, N or Si differently, so either result may be false. The precursor's carbon has no sink in the model's main runs, so any that stays shuts the face, and limits the growth by assumption. A lack of deposition by the precursor alone, or a window's upper end, is therefore no sign that it's stable. Only bare C atoms and chains become graphite, so any other fragments can jam the face, and delay that by over 100 K. Near or below the simulated amounts of C*, DFT's layers rebuild the face or react, so their saturation is unsure, and a real face may go on reacting.", "rev-vdW-DF2": 0.0, "r²SCAN+rVV10": 0.0, "optB88-vdW": 0.0, "RPBE": 0.0}, {"member": "HCOOH", "note": "With no Hubbard U, rev-vdW-DF2 forms CoO from its elements with a static energy of -1.58 eV, 32% less in size than r²SCAN+rVV10's -2.33, so it may miss an oxide. At 275 to 375 °C in RPBE the deposit rises in step with the precursor's dose, though the precursor alone deposits almost nothing. That run has only the shared steps, and may crowd the precursor's own O, N or Si differently, so either result may be false. The precursor's carbon has no sink in the model's main runs, so any that stays shuts the face, and limits the growth by assumption. A lack of deposition by the precursor alone, or a window's upper end, is therefore no sign that it's stable. Only bare C atoms and chains become graphite, so any other fragments can jam the face, and delay that by over 100 K. At 150 °C in r²SCAN+rVV10 the cycles don't settle, but swing, and their mean is given. Such swings need the model's uniform layer, and may not be real.", "rev-vdW-DF2": 0.0, "r²SCAN+rVV10": 25.0, "optB88-vdW": 0.0, "RPBE": 0.0}, {"member": "HI and then H2", "note": "With shared crowding, 0 K. At 250 °C rev-vdW-DF2 favours solid CoN (which is unstable to its elements at 300 °C, and so stands for an impure film) after Co(CO)3(NO), by 0.20 eV an atom; and CoN (which is unstable to its elements at 300 °C, and so stands for an impure film) after HI, by 0.12 eV an atom. The model keeps such atoms on top, for another dose to remove, so a real film may be less pure, or that solid. With no Hubbard U, rev-vdW-DF2 forms CoO from its elements with a static energy of -1.58 eV, 32% less in size than r²SCAN+rVV10's -2.33, so it may miss an oxide. The precursor's carbon has no sink in the model's main runs, so any that stays shuts the face, and limits the growth by assumption. A lack of deposition by the precursor alone, or a window's upper end, is therefore no sign that it's stable. Only bare C atoms and chains become graphite, so any other fragments can jam the face, and delay that by over 100 K. Growth counts as self-limited at 250 °C in rev-vdW-DF2, though it's unlimited at a lower temperature. Only thresholds tell the two apart, so it may still rise in step with the dose. Up to 400 °C the film is etched as CoI2 in only some functionals (275 to 400 °C in RPBE), so that may be their error.", "rev-vdW-DF2": 25.0, "r²SCAN+rVV10": 0.0, "optB88-vdW": 0.0, "RPBE": 0.0}, {"member": "N2O", "note": "With no Hubbard U, rev-vdW-DF2 forms CoO from its elements with a static energy of -1.58 eV, 32% less in size than r²SCAN+rVV10's -2.33, so it may miss an oxide. At 150 to 175 °C in rev-vdW-DF2; 125 to 150 °C in r²SCAN+rVV10; 125 to 150 °C in optB88-vdW; 100 to 150 °C in RPBE the deposit rises in step with the precursor's dose, though the precursor alone deposits almost nothing. That run has only the shared steps, and may crowd the precursor's own O, N or Si differently, so either result may be false. The precursor's carbon has no sink in the model's main runs, so any that stays shuts the face, and limits the growth by assumption. A lack of deposition by the precursor alone, or a window's upper end, is therefore no sign that it's stable. Only bare C atoms and chains become graphite, so any other fragments can jam the face, and delay that by over 100 K.", "rev-vdW-DF2": 0.0, "r²SCAN+rVV10": 0.0, "optB88-vdW": 0.0, "RPBE": 0.0}, {"member": "NH3", "note": "With no Hubbard U, rev-vdW-DF2 forms CoO from its elements with a static energy of -1.58 eV, 32% less in size than r²SCAN+rVV10's -2.33, so it may miss an oxide. The precursor's carbon has no sink in the model's main runs, so any that stays shuts the face, and limits the growth by assumption. A lack of deposition by the precursor alone, or a window's upper end, is therefore no sign that it's stable. Only bare C atoms and chains become graphite, so any other fragments can jam the face, and delay that by over 100 K. Growth counts as self-limited at 550 to 650 °C in RPBE, though it's unlimited at a lower temperature. Only thresholds tell the two apart, so it may still rise in step with the dose.", "rev-vdW-DF2": 0.0, "r²SCAN+rVV10": 0.0, "optB88-vdW": 0.0, "RPBE": 0.0}, {"member": "NH3 and then H2", "note": "The model keeps such atoms on top, for another dose to remove, so a real film may be less pure, or that solid. With no Hubbard U, rev-vdW-DF2 forms CoO from its elements with a static energy of -1.58 eV, 32% less in size than r²SCAN+rVV10's -2.33, so it may miss an oxide. The precursor's carbon has no sink in the model's main runs, so any that stays shuts the face, and limits the growth by assumption. A lack of deposition by the precursor alone, or a window's upper end, is therefore no sign that it's stable. Only bare C atoms and chains become graphite, so any other fragments can jam the face, and delay that by over 100 K. Growth counts as self-limited at 250 to 325 °C in RPBE, but may not be saturated, since at up to 100 K less the deposit rises steeply with a longer dose.", "rev-vdW-DF2": 25.0, "r²SCAN+rVV10": 125.0, "optB88-vdW": 0.0, "RPBE": 250.0}, {"member": "O2", "note": "With O2 or O3 alone, all 12 checked published processes of Co, Cu, Ni and W gave oxides, which can't grow in these cycles, so the growth of metallic Co is probably false. With no Hubbard U, rev-vdW-DF2 forms CoO from its elements with a static energy of -1.58 eV, 32% less in size than r²SCAN+rVV10's -2.33, so it may miss an oxide. The precursor's carbon has no sink in the model's main runs, so any that stays shuts the face, and limits the growth by assumption. A lack of deposition by the precursor alone, or a window's upper end, is therefore no sign that it's stable. Only bare C atoms and chains become graphite, so any other fragments can jam the face, and delay that by over 100 K. CoO leaves as fast as its vapour pressure in the model allows at 650 °C in RPBE. That rate is an upper bound, and the pressure can be several powers of ten off, so any etching, onset or end of growth there is unsure. Growth counts as self-limited at 275 °C in RPBE, but may not be saturated, since at up to 100 K less the deposit rises steeply with a longer dose.", "rev-vdW-DF2": 0.0, "r²SCAN+rVV10": 0.0, "optB88-vdW": 0.0, "RPBE": 50.0}, {"member": "O2 and then CH3OH", "note": "With no Hubbard U, rev-vdW-DF2 forms CoO from its elements with a static energy of -1.58 eV, 32% less in size than r²SCAN+rVV10's -2.33, so it may miss an oxide. The precursor's carbon has no sink in the model's main runs, so any that stays shuts the face, and limits the growth by assumption. A lack of deposition by the precursor alone, or a window's upper end, is therefore no sign that it's stable. Only bare C atoms and chains become graphite, so any other fragments can jam the face, and delay that by over 100 K. CoO leaves as fast as its vapour pressure in the model allows at 650 °C in RPBE. That rate is an upper bound, and the pressure can be several powers of ten off, so any etching, onset or end of growth there is unsure. Growth counts as self-limited at 275 °C in RPBE, but may not be saturated, since at up to 100 K less the deposit rises steeply with a longer dose.", "rev-vdW-DF2": 0.0, "r²SCAN+rVV10": 0.0, "optB88-vdW": 0.0, "RPBE": 50.0}, {"member": "O2 and then H2", "note": "With shared crowding, 0 K. The model keeps such atoms on top, for another dose to remove, so a real film may be less pure, or that solid. With no Hubbard U, rev-vdW-DF2 forms CoO from its elements with a static energy of -1.58 eV, 32% less in size than r²SCAN+rVV10's -2.33, so it may miss an oxide. At 300 to 400 °C in RPBE the deposit rises in step with the precursor's dose, though the precursor alone deposits almost nothing. That run has only the shared steps, and may crowd the precursor's own O, N or Si differently, so either result may be false. The precursor's carbon has no sink in the model's main runs, so any that stays shuts the face, and limits the growth by assumption. A lack of deposition by the precursor alone, or a window's upper end, is therefore no sign that it's stable. Only bare C atoms and chains become graphite, so any other fragments can jam the face, and delay that by over 100 K. CoO leaves as fast as its vapour pressure in the model allows at 650 °C in RPBE. That rate is an upper bound, and the pressure can be several powers of ten off, so any etching, onset or end of growth there is unsure.", "rev-vdW-DF2": 100.0, "r²SCAN+rVV10": 125.0, "optB88-vdW": 50.0, "RPBE": 125.0}, {"member": "O2 and then NH3", "note": "With shared crowding, 0 K. At 75 °C rev-vdW-DF2 favours solid Co3O4 after O2, by 0.90 eV an atom; and Co3O4 after NH3, by 0.77 eV an atom. The model keeps such atoms on top, for another dose to remove, so a real film may be less pure, or that solid. With no Hubbard U, rev-vdW-DF2 forms CoO from its elements with a static energy of -1.58 eV, 32% less in size than r²SCAN+rVV10's -2.33, so it may miss an oxide. That run has only the shared steps, and may crowd the precursor's own O, N or Si differently, so either result may be false. The precursor's carbon has no sink in the model's main runs, so any that stays shuts the face, and limits the growth by assumption. A lack of deposition by the precursor alone, or a window's upper end, is therefore no sign that it's stable. Only bare C atoms and chains become graphite, so any other fragments can jam the face, and delay that by over 100 K. CoO leaves as fast as its vapour pressure in the model allows at 650 °C in RPBE. That rate is an upper bound, and the pressure can be several powers of ten off, so any etching, onset or end of growth there is unsure. ", "rev-vdW-DF2": 75.0, "r²SCAN+rVV10": 50.0, "optB88-vdW": 50.0, "RPBE": 0.0}, {"member": "O3", "note": "With O2 or O3 alone, all 12 checked published processes of Co, Cu, Ni and W gave oxides, which can't grow in these cycles, so the growth of metallic Co is probably false. With no Hubbard U, rev-vdW-DF2 forms CoO from its elements with a static energy of -1.58 eV, 32% less in size than r²SCAN+rVV10's -2.33, so it may miss an oxide. The precursor's carbon has no sink in the model's main runs, so any that stays shuts the face, and limits the growth by assumption. A lack of deposition by the precursor alone, or a window's upper end, is therefore no sign that it's stable. Only bare C atoms and chains become graphite, so any other fragments can jam the face, and delay that by over 100 K. CoO leaves as fast as its vapour pressure in the model allows at 650 °C in RPBE. That rate is an upper bound, and the pressure can be several powers of ten off, so any etching, onset or end of growth there is unsure. Growth counts as self-limited at 275 °C in RPBE, but may not be saturated, since at up to 100 K less the deposit rises steeply with a longer dose.", "rev-vdW-DF2": 0.0, "r²SCAN+rVV10": 0.0, "optB88-vdW": 0.0, "RPBE": 50.0}, {"member": "O3 and then H2", "note": "With shared crowding, 0 K. The model keeps such atoms on top, for another dose to remove, so a real film may be less pure, or that solid. With no Hubbard U, rev-vdW-DF2 forms CoO from its elements with a static energy of -1.58 eV, 32% less in size than r²SCAN+rVV10's -2.33, so it may miss an oxide. At 325 to 400 °C in RPBE the deposit rises in step with the precursor's dose, though the precursor alone deposits almost nothing. That run has only the shared steps, and may crowd the precursor's own O, N or Si differently, so either result may be false. The precursor's carbon has no sink in the model's main runs, so any that stays shuts the face, and limits the growth by assumption. A lack of deposition by the precursor alone, or a window's upper end, is therefore no sign that it's stable. Only bare C atoms and chains become graphite, so any other fragments can jam the face, and delay that by over 100 K. CoO leaves as fast as its vapour pressure in the model allows at 650 °C in RPBE. That rate is an upper bound, and the pressure can be several powers of ten off, so any etching, onset or end of growth there is unsure.", "rev-vdW-DF2": 75.0, "r²SCAN+rVV10": 125.0, "optB88-vdW": 50.0, "RPBE": 150.0}, {"member": "chd", "note": "With no Hubbard U, rev-vdW-DF2 forms CoO from its elements with a static energy of -1.58 eV, 32% less in size than r²SCAN+rVV10's -2.33, so it may miss an oxide. The precursor's carbon has no sink in the model's main runs, so any that stays shuts the face, and limits the growth by assumption. A lack of deposition by the precursor alone, or a window's upper end, is therefore no sign that it's stable. Only bare C atoms and chains become graphite, so any other fragments can jam the face, and delay that by over 100 K. Such swings need the model's uniform layer, and may not be real. Near or below the simulated amounts of C*, DFT's layers rebuild the face or react, so their saturation is unsure, and a real face may go on reacting.", "rev-vdW-DF2": 0.0, "r²SCAN+rVV10": 0.0, "optB88-vdW": 0.0, "RPBE": 0.0}]}]}